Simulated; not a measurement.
{"reaction": "SiH3I + BH3 → SiH4 + BH2I", "what": "Exchange of ligands in the gas: I on Si changes places with H on the B of BH3.", "about": "One reaction of two uncharged molecules in the gas. The first is a precursor for atomic layer or chemical vapour deposition, a fragment of one or the product of its earlier exchanges, and the other a co-reactant, etchant, by-product or radical that it may meet. Such reactions run where doses overlap, and are only analogues of those on a surface. The reaction was listed by rule, so the same pair may react faster in another way, and its molecules may never have been made. Each is taken as a monomer, though some, such as BH3 and many of Al's, dimerise. Formulas show which atoms are joined, and no multiple bonds.", "method": {"program": "PySCF 2.15.1, in Gaussian basis sets with density fitting. Elements beyond Kr have scalar-relativistic core potentials, and lighter ones no relativity.", "search": "The learned potential OrbMol-v2 searched each molecule's shapes, conformers and spins. It sought the path from random guesses with the bonds half made, and by drawing the free molecules together, and followed each saddle down on both sides. Isomers of one complex are taken to interconvert freely.", "structures": "The lowest few forms of each molecule and the lowest path's saddles were relaxed in ωB97X-D3(BJ), in def2-TZVP with def2-SVP on C and H. So were that path's intermediates, and the reactants' complex and the deepest one where the potential binds them by over 34 kJ/mol, in one whole spin. That functional also gave the harmonic vibrations (by finite differences), the dipoles, the Mayer bond orders and the Hirshfeld charges, whose free atoms are spherical, spin-restricted Hartree–Fock ones.", "energies": "Single points on those structures in def2-TZVPD, with no counterpoise correction. ωB97M-V is the main method, and each molecule has the spin that is lowest in it. Open shells are unrestricted, and so is a singlet saddle, pair's complex or molecule with a partly filled d shell, where ωB97X-D3(BJ) finds that lower. Those states were tested for stability only in that functional, from which the others start. The d⁰ molecules of Cr, Ru and Os were tested too, unless a doubt says otherwise, but are taken as open shells only where all four functionals prefer that by 8 kJ/mol or more, since exact exchange favours it. Other singlet molecules are restricted and untested. r²SCAN has no exact exchange, and usually puts barriers too low. Spin–orbit coupling is left out, but for the levels of free O, OH and halogen atoms, which are from separate first-order PBE0 runs in our DFT code.", "CCSD(T)": "On restricted Hartree–Fock orbitals with a frozen core, in def2-TZVPP, plus MP2's change on going to def2-QZVPP. It isn't extrapolated to a complete basis. Transition metals' outer s and p shells, and the d shells of Ga to Br and In to I, are correlated in these valence bases with no counterpoise correction, which overbinds their saddles and complexes (by up to 26 kJ/mol, or 39%, in a few tests in MP2).", "thermal_terms": "Ideal gases at 1 bar, of rigid rotors with unscaled harmonic vibrations, each in one conformer. The entropy of modes under about 100 cm⁻¹ is damped by Grimme's formula. All the methods share these terms.", "rates": "Transition-state theory from the free reactants over each saddle, with Eckart's tunnelling. That is in series with their meeting, as hard spheres 5 Å across, and with the products' parting, by detailed balance with such a meeting (or for a single product, with its falling apart at kT/h). They're forward rates, in the limit of high pressure, with any complex in a steady state. An error of 10 kJ/mol changes one eightfold at 300 °C. The shared entropies' error can be tenfold too, and isn't in the spread."}, "known_errors": ["Against measurements on small molecules, ωB97M-V missed three of our five marks. Its reaction enthalpies are off by 7 kJ/mol on average (8%) in 27 cases with no transition metal, which passed, and by 20 (24%) in 14 with one, which missed. Its 16 rates of abstraction are off threefold on average, which passed. Its 12 other rates are off twentyfold, and their changes between like cases by 106%, which missed. The worst are its only two of transition metals: Ti(NMe2)4 with NH3 is ten million times too slow, for no known reason, and Fe(CO)4 with H2, which changes spin, 20,000 times too fast. Its 20 activation energies are off by 7 kJ/mol (42%), which missed. In that order CCSD(T), which lacks that Ti case, is off by 6%, 16%, elevenfold, eightfold and 21%. Four more cases have no calculated rate. Nearly all the rates are of silanes and germanes, and none is of Mo, W, Ru, Rh or Ir, nor of an exchange between centres, a silylation, an addition to an oxo or a transfer of O.", "In 47 random cases with a rate, most of them small, a separate search from other random starts gave one over ten times higher in 1 (2%), by 300,000 times, and over ten times lower in 2.", "DFT refines only the potential's lowest saddle for a stage, unless that fails. "], "molecules": {"SiH3I": {"spin": "singlet", "reacting_bonds": ["Si–I 2.42 Å, order 1.14"], "charges_e": ["Si +0.28"], "dipole_D": 1.18, "symmetry_number": 3}, "BH3": {"spin": "singlet", "reacting_bonds": ["B–H 1.20 Å, order 0.98"], "charges_e": ["B +0.18"], "dipole_D": 0.0, "symmetry_number": 6}, "SiH4": {"spin": "singlet", "reacting_bonds": ["Si–H 1.48 Å, order 0.96"], "charges_e": ["Si +0.29"], "dipole_D": 0.0, "symmetry_number": 12}, "BH2I": {"spin": "singlet", "reacting_bonds": ["B–I 2.10 Å, order 1.36"], "charges_e": ["B +0.12"], "dipole_D": 0.52, "symmetry_number": 2}}, "reaction_enthalpy_at_298_K_kJ_mol": {"ωB97M-V": 3.0, "PW6B95-D3(BJ)": -0.4, "PBE0-D3(BJ)": -0.2, "r²SCAN-D4": -2.7, "CCSD(T)": -1.4, "range": "5.7 kJ/mol, of values near zero", "signs": "differ"}, "of_which_zero_point_kJ_mol": -0.4, "reaction_entropy_at_298_K_J_mol_K": -0.4, "ωB97M-V_reaction_free_energy_at_1_bar_kJ_mol": {"100 °C": 3.1, "200 °C": 3.3, "300 °C": 3.5, "400 °C": 3.6}, "paths": [{"whole_spin": "singlet", "tries": 192, "path": "The lowest found. A lower one may exist.", "stages": [{"saddle_between": "the reactants' complex and the products' complex, by descents in DFT", "imaginary_mode_cm-1": "317i", "enthalpy_over_the_free_reactants_at_298_K_kJ_mol": {"ωB97M-V": 42.5, "PW6B95-D3(BJ)": 27.2, "PBE0-D3(BJ)": 20.6, "r²SCAN-D4": 25.4, "CCSD(T)": 46.8, "range": "26.2 kJ/mol, 81% of their mean size", "signs": "agree"}, "of_which_zero_point_kJ_mol": 13.5, "entropy_at_298_K_J_mol_K": -138.5, "parting": ["Si–I 2.66 Å, order 0.68", "B–H 1.24 Å, order 0.64"], "forming": ["Si–H 1.85 Å, order 0.30", "B–I 2.32 Å, order 0.74"], "other_bonds_between_the_two": ["Si–B 2.39 Å, order 0.28"], "charge_on_the_first_reactants_atoms_e": 0.17, "structure_Å": "Si 0.00 0.00 0.00; H 1.13 0.51 -0.80; H -0.66 1.11 0.73; H 0.44 -0.92 1.08; I -1.93 0.19 -1.82; B -1.02 -1.83 -1.15; H 0.18 -1.53 -1.02; H -1.57 -2.14 -0.14; H -1.07 -2.54 -2.11"}]}], "rates": {"°C": [100, 200, 300, 400], "log10_rate_constant_cm3_per_molecule_and_s": {"ωB97M-V": [-19.6, -18.1, -17.2, -16.5], "PW6B95-D3(BJ)": [-17.4, -16.4, -15.8, -15.3], "PBE0-D3(BJ)": [-16.5, -15.7, -15.2, -14.8], "r²SCAN-D4": [-17.2, -16.2, -15.6, -15.1], "CCSD(T)": [-20.2, -18.6, -17.6, -16.8], "range": [3.7, 2.9, 2.4, 2.0]}, "ωB97M-V_log10_chance_per_collision": [-10.4, -9.0, -8.1, -7.4], "ωB97M-V_limited_at_300_°C_by": "a saddle", "ωB97M-V_tunnelling_factor_at_the_highest_saddle": [1.1, 1.0, 1.0, 1.0]}, "run_times": ["search over shapes, conformers and spins, with the learned potential OrbMol-v2, 4 runs (4 to 5 atoms): 11 to 15 s each on 4 vCPUs (AMD EPYC, Intel Xeon).", "ωB97X-D3(BJ) relaxations and vibrations, and single points in four functionals, in PySCF, 4 runs (4 to 5 atoms): 14 to 50 s each on 4 vCPUs (AMD EPYC).", "search for a reaction's path, with the learned potential OrbMol-v2, 2 runs (9 atoms): 146 to 267 s each on 16 vCPUs (AMD EPYC).", "ωB97X-D3(BJ) saddle search and vibrations, and single points in four functionals, in PySCF (9 atoms): 463 s on 4 vCPUs (AMD EPYC).", "CCSD(T) in a triple-zeta basis, and MP2 in that and a quadruple-zeta one, in PySCF (9 atoms): 216 s on 8 vCPUs (AMD EPYC).", "CCSD(T) in a triple-zeta basis, and MP2 in that and a quadruple-zeta one, in PySCF, 4 runs (4 to 5 atoms): 5 to 39 s each on 4 vCPUs (AMD EPYC)."]}